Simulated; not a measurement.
{"formula": "FrRb2Ag3P2", "space_group": "R-3m", "property": "band gap", "method": {"name": "HSE06, without phonons or spin–orbit coupling, but for the values that name the coupling", "program": "dft", "known_error": "In our tests on 80 compounds of Cu or Ag, HSE06 missed the measured gap by 0.35 eV on average, and was usually too narrow."}, "notes": ["The change that spin–orbit coupling makes to the gap is from HSE06 made self-consistent with it.", "Coordinates of k are in the reciprocal axes of the conventional cell.", "The remaining notes are on the crystal's structure and ground state.", "Nearly all the compounds of Fr from which the hull is built are copies of like elements' compounds, so a missing competing phase is likelier than usual."], "values": {"band_gap_eV": 1.89, "gap_type": "direct", "valence_top_at": "zone-boundary point k = (0, 0, 1.5)", "conduction_bottom_at": "zone-boundary point k = (0, 0, 1.5)", "least_direct_gap_eV": 1.89, "band_gap_with_spin_orbit_eV": 1.84, "least_direct_gap_with_spin_orbit_eV": 1.84}, "structure": {"cell": {"a": 6.127, "c": 21.338}, "sites": [["Fr", "3a", 0, 0, 0], ["Rb", "6c", 0, 0, 0.4078], ["Ag", "9d", 0.5, 0, 0.5], ["P", "6c", 0, 0, 0.246]], "relaxed_in": "r²SCAN+rVV10", "starting_structure": "a guess, made by putting other elements into another crystal's structure, with its cell estimated from like compounds, by learned potentials and a fit to DFT's volumes"}, "ground_state": {"method": "r²SCAN+rVV10", "program": "dft", "energy_above_hull_meV_per_atom": 0, "band_gap_eV": 1.5, "band_gap_with_spin_orbit_eV": 1.45, "magnetic_order": "none"}, "run_times": {"this_property": ["HSE06 single point with band energies, 2 runs (8 atoms): 12 s (25 k-points, bands at 1 k-point) and 30 s (50 k-points, bands at 4 k-points) on 16 vCPUs (Intel Xeon).", "HSE06+SOC single point with band energies (8 atoms, 25 k-points, bands at 1 k-point): 79 s on 32 vCPUs (AMD EPYC).", "Together these used 53 vCPU-minutes."]}}